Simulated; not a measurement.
{"property": "nucleation of a metal on a surface: a small cluster, flat against heaped", "metal": "Sn", "atoms": 3, "substrate": "bare θ-TaN(0001), ending in Ta", "series": ["Sn clusters on bare θ-TaN(0001), ending in Ta, by the number of atoms", "Clusters of 3 atoms on bare θ-TaN(0001), ending in Ta, by the metal", "Clusters of 3 Sn atoms, by the substrate"], "slab": "The slab was cut from the bulk crystal, with 7 atomic layers, and Ta outermost on both sides. The lowest 3 are held at the bulk's places. Its cell has 84 atoms. θ-TaN has the structure of WC, and isn't the usual hexagonal phase, ε. Barrier films are mostly cubic or amorphous.", "method": "Plane-wave PAW DFT, with a dipole correction, a 3×3 k-mesh and 0.15 eV of Gaussian smearing, from which the energies are extrapolated to none. PBEsol (cutoff 510 eV) chose the structures. r²SCAN+rVV10 (510 eV) and RPBE (510 eV) relaxed those again wherever they give a value, with no wider search. All are on r²SCAN+rVV10's lattice. In the DFT code each final energy had a search for lower electronic states with collinear spins, which doesn't try every magnetic order. There is no spin–orbit, zero-point or thermal term, and no vibrations were calculated. The free atom is in each method's lowest state, which needn't be the real atom's.", "search": "The learned potentials PET-MAD-S v1.6.0 and PET-OMat-S v1.0.0 (with D3) and a third one relaxed 370 random, grown and altered starts, and any that split or came within 4.3 Å of its periodic image was dropped. PBEsol at 450 eV on a 2×2 k-mesh shifted off Γ began to relax 10 of their low structures, and went on with 3, of which 3 had the full settings. A potential also chose some of the relaxations' steps, but every structure here ends on DFT's own forces (at most 0.06 eV/Å, or 0.08 in the other relaxed methods).", "definitions": "A cluster is heaped if an atom sits on top of others, or stands over 1.2 Å above one and clearly further from the slab, so an upright one counts. Any other is called flat, and can be tilted, puckered or even three-dimensional. Either may be a saddle. One under which a bond of the slab has parted counts apart, as reacted. Reactions, alloying and defects weren't searched for. But for their difference, the energies are of the lower of flat and heaped, and a positive binding is a gain.", "known_errors": "This method missed our own marks against measurements. In r²SCAN+rVV10, dimers' binding on metals had a median error of 47% (0.09 eV; always guessing the measured median gives 34%), too strong in 6 of 14, with the right sign in 10 of 11 changes over 0.1 eV. Lone atoms' binding, nearly all on metals, had a median error of 26% (0.53 eV; always guessing the measured median gives 15%), too strong in 21 of 26, with the right sign in 48 of 62 changes over 0.1 eV. Whether the flat cluster of six is the lower gave the observed wetting in 50 of 59 pairs, and wrongly said 'wets' in 9 and 'does not wet' in 0, while guessing that metals alone are wetted gets 50. No nitride, silica or passivated face was among these. A search of twice the effort from another seed, on 25 random pairs of this sort, ended over 0.1 eV lower for 8 of 129 structures and as much higher for 1 (by at most 1.2 eV, or 11% of that one's binding against free atoms). It found 6 forms that the first hadn't, and missed 3. With a denser mesh (and a metal one layer thicker) or a wider sheet, the binding per atom of 12 clusters of four against free atoms moved by at most 0.09 eV (2%). Heaped less flat moved by at most 0.11 eV (10% of its mean size), but for one case whose new search missed the lowest heap, by 2.0 eV.", "doubts": ["Some of these results are doubtful; see the notes after them."], "note": "Its heaped form is an upright chain, and not a compact mound.", "energies_eV": {"heaped less flat, for the whole cluster (positive if flat is lower)": {"PBEsol": 6.04}, "binding per atom, against lone adatoms": {"PBEsol": 0.25, "r²SCAN+rVV10": 0.18, "RPBE": 0.16}, "binding of the last atom, against a lone adatom": {"PBEsol": 0.38, "r²SCAN+rVV10": 0.24, "RPBE": 0.2}, "binding per atom, against free atoms": {"PBEsol": 5.02, "r²SCAN+rVV10": 4.92, "RPBE": 4.13}}, "agreement_on_the_sign": {"binding per atom, against lone adatoms": "all 3 methods agree"}, "changes_of_form": ["In r²SCAN+rVV10 the heaped cluster became flat.", "In RPBE the heaped cluster became flat."], "structures_in_PBEsol": {"surface_cell_ang": [[10.15, 0.0], [-5.07, 8.79]], "flat": {"shape": "planar", "raised_atoms": 0, "distances_between_neighbours_ang": [3.12, 3.12, 3.12], "each_atom's_nearest_in_the_slab_ang": ["Ta 2.89, Ta 2.98, Ta 2.98", "Ta 2.89, Ta 2.98, Ta 2.98", "Ta 2.89, Ta 2.98, Ta 2.98"], "heights_over_the_clean_slab's_highest_atom_but_H_ang": [2.4, 2.4, 2.4], "largest_move_of_a_slab_atom_but_H_ang": 0.05, "bader_charge_e": -0.56, "atoms'_Hirshfeld_moments_muB": [0.0, 0.0, 0.0], "moment_of_the_cell_muB": 0.0, "work_function_eV": 4.81, "binding_within_the_cluster_lifted_off_and_frozen_eV": 5.69, "binding_of_that_frozen_cluster_to_the_slab_eV": 9.39, "distance_to_its_periodic_image_ang": 7.6, "atoms_from_its_middle_ang": ["Sn -0.90 1.56 0.00", "Sn 1.80 0.00 0.00", "Sn -0.90 -1.56 0.00"], "nearest_slab_atoms_ang": ["Ta -1.71 -2.97 -2.39", "Ta 3.43 0.00 -2.39", "Ta -1.71 2.97 -2.39", "Ta -1.71 0.00 -2.41", "Ta 0.86 -1.48 -2.41", "Ta 0.86 1.49 -2.40"]}, "heaped": {"shape": "a line", "raised_atoms": 2, "distances_between_neighbours_ang": [2.62, 2.67], "each_atom's_nearest_in_the_slab_ang": ["Ta 2.78, Ta 2.86, Ta 2.86", "Ta 5.01", "Ta 7.47"], "heights_over_the_clean_slab's_highest_atom_but_H_ang": [2.23, 4.79, 7.36], "largest_move_of_a_slab_atom_but_H_ang": 0.06, "bader_charge_e": -0.31, "atoms'_Hirshfeld_moments_muB": [0.0, 0.3, 0.6], "moment_of_the_cell_muB": 1.1, "work_function_eV": 4.32, "binding_within_the_cluster_lifted_off_and_frozen_eV": 5.65, "binding_of_that_frozen_cluster_to_the_slab_eV": 3.38, "distance_to_its_periodic_image_ang": 9.7, "atoms_from_its_middle_ang": ["Sn -0.24 0.62 -2.56", "Sn 0.11 -0.07 -0.01", "Sn 0.13 -0.55 2.57"], "nearest_slab_atoms_ang": ["Ta -1.07 2.07 -4.79", "Ta -1.07 -0.97 -4.79", "Ta 1.55 0.54 -4.79"]}}, "lone_adatom": {"binding_against_the_free_atom_eV": {"PBEsol": 4.77, "r²SCAN+rVV10": 4.74, "RPBE": 3.97}, "in_PBEsol": {"each_atom's_nearest_in_the_slab_ang": ["Ta 2.88, Ta 2.88, Ta 2.89"], "heights_over_the_clean_slab's_highest_atom_but_H_ang": [2.32], "largest_move_of_a_slab_atom_but_H_ang": 0.03, "bader_charge_e": -0.2, "atoms'_Hirshfeld_moments_muB": [0.0], "moment_of_the_cell_muB": 0.0, "work_function_eV": 5.06}}, "free_atom's_unpaired_electrons": {"PBEsol": 2.0, "r²SCAN+rVV10": 2.0, "RPBE": 2.0}, "clean_slab_in_PBEsol": {"work_function_eV": 5.13}, "other_runs": "Those of the lone adatom, the clean slab and the other references are in this pair's record of two atoms, and each smaller cluster's in its own.", "notes_on_the_results": {"doubts": ["The program questioned the state or energy of the heaped cluster of 2 in r²SCAN+rVV10 (unconfirmed_state), the flat cluster in r²SCAN+rVV10 (unconfirmed_state), the heaped cluster in PBEsol (density_in_vacuum), the heaped cluster in r²SCAN+rVV10 (unconfirmed_state), the free atom in PBEsol (fractionally_occupied_shell) and the clean slab in r²SCAN+rVV10 (lower_energy_magnetic_state, unconfirmed_state).", "The clean slab is magnetic in r²SCAN+rVV10, which may be an artefact, and the energies there include whatever of that magnetism the metal quenches."]}, "run_times": ["relaxations with a learned potential, and not DFT, 3 runs (87 atoms): 1 to 19 s each on one shared H100.", "search for a cluster's structures on the learned potential PET-MAD-S v1.6.0 (87 atoms): 486 s on 8 vCPUs (Intel Xeon).", "search for a cluster's structures on the learned potential PET-OMat-S v1.0.0 (87 atoms): 258 s on 8 vCPUs (Intel Xeon).", "PBEsol points of a first look at a cluster, in the DFT code, 3 runs (87 atoms): 79 to 288 s each on 8 vCPUs (AMD EPYC, Intel Xeon).", "PBEsol points of a first look at a cluster (first steps chosen on PET-MAD-S v1.6.0, corrected to them), in the DFT code, 3 runs (87 atoms): 186 to 300 s each on 8 vCPUs (AMD EPYC 9755, Intel Xeon).", "PBEsol points of a first look at a cluster (first steps chosen on PET-OMat-S v1.0.0, corrected to them), in the DFT code, 4 runs (87 atoms): 78 to 287 s each on 8 vCPUs (AMD EPYC, Intel Xeon).", "PBEsol points that relax a cluster (first steps chosen on PET-MAD-S v1.6.0, corrected to them), in the DFT code (87 atoms): 306 s on 8 vCPUs (AMD EPYC).", "PBEsol points that relax a cluster, with the search for lower states, in the DFT code, 2 runs (87 atoms): 1,415 to 1,684 s each on 16 vCPUs (Intel Xeon).", "PBEsol points that relax a cluster, with the search for lower states (first steps chosen on PET-MAD-S v1.6.0, corrected to them), in the DFT code (87 atoms): 2,247 s on 16 vCPUs (AMD EPYC).", "r²SCAN+rVV10 points that relax a cluster, with the search for lower states, in the DFT code, 2 runs (87 atoms): 5,602 to 9,526 s each on 16 vCPUs (AMD EPYC, Intel Xeon).", "RPBE points that relax a cluster, with the search for lower states, in the DFT code, 2 runs (87 atoms): 921 to 1,074 s each on 16 vCPUs (AMD EPYC, Intel Xeon).", "PBEsol single points of a cluster lifted off its slab, with the search for lower states, in the DFT code, 2 runs (3 atoms): 42 to 87 s each on 8 vCPUs (AMD EPYC 9755, Intel Xeon).", "r²SCAN+rVV10 points that relax a cluster, with the search for lower states (first steps chosen on PET-MAD-S v1.6.0, corrected to them), in the DFT code (87 atoms): 5,411 s on 16 vCPUs (Intel Xeon).", "RPBE points that relax a cluster, with the search for lower states (first steps chosen on PET-MAD-S v1.6.0, corrected to them), in the DFT code (87 atoms): 3,928 s on 16 vCPUs (AMD EPYC)."]}